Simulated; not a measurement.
{"material": "P4/nmm HfSiS(001) on Pbca ZnAs(100)", "family": "metals on semiconductors and insulators", "design": {"substrate": "ZnAs", "film": "HfSiS", "fit": 1}, "method": "One abrupt interface between two stoichiometric slabs in vacuum, at 0 K, with the film strained to the substrate. Indices are on the axes of each space group's standard setting. Each crystal was relaxed beforehand in r²SCAN+rVV10 in VASP. The learned potential PET-MAD ranked its faces and endings, and with D3 chose the arrangement, and but for magnetic metals and some other magnets set the film's thinning and inner displacements and each slab's far face, which DFT holds as they are. r²SCAN+rVV10 in our DFT code (PAW, 480 eV, dipole correction) relaxed up to 6 Å on each side of the interface, and the same atoms of each slab alone, for up to three pairs of endings. The values are those of the pair with the highest work of separation less the cost of its two cuts, which is the potential's less what the bare slabs gain in DFT. Band edges are those of the unstrained bulk crystals in HSE06, plus any spin–orbit shift, lined up by the atoms' potentials in each slab's middle, and followed to the interface along any field there. The spin–orbit shifts of ZnAs are from r²SCAN in VASP.", "check_against_measurements": {"summary": "The barriers were compared with published measurements on 249 pairs, whatever face was measured and with a pair's two barriers related by its measured gap, and were 0.45 eV off for electrons and 0.53 for holes (root mean square), with the largest misses on wide gaps. Their differences between two substrates under one metal beat predicting none, though for electrons only narrowly without the gaps of over 5 eV, but those between two metals on one substrate didn't: they were 0.44 eV off against 0.38, though 70% of those measured at 0.2 eV or more had the right sign. The works were compared with those of 62 pairs, mostly from liquid drops on ceramics or glass and then raised by 28% (the median by which the solid metals' calculated surface energies exceed their liquids' measured surface tensions), and were 0.76 J/m² too high on average, most of all on nitrides, SiC and diamond, and their differences were worse than predicting none (1.04 against 0.54 J/m²). The dipole is unchecked. Where two metals' barriers were calculated to differ by 0.65 eV or more, the measured difference was typically a third of that, so a ranking of metals is the calculation's, and may not hold in real contacts. The 25 electron barriers that were calculated at 0.6 eV or less, with 1.5 eV or more for holes, were 0.5 eV too low on average. About a fifth of the library was added after this comparison: most of its magnets, ordered alloys and semimetals, every crystal of over 24 atoms, and those with Pr, Nd or a noble gas. Eleven electron barriers with those metals, seven of them Cr's, were then 0.77 eV off, or 0.43 without Cr on BN, which was 2.2 eV too low. Three more were stopped unfinished.", "properties": {"electron barrier": {"bar": "missed, with an error in a change of substrate of 0.63 eV, against a bar of 0.40 and 1.31 for predicting no change", "least_change_taken_as_resolved": "0.65 eV"}, "hole barrier": {"bar": "missed, with an error in a change of substrate of 0.80 eV, against a bar of 0.40 and 1.71 for predicting no change", "least_change_taken_as_resolved": "0.8 eV"}}, "failed": {"a barrier's change between two metals on one substrate": "an error of 0.44 eV, against a bar of 0.40 and 0.38 for predicting no change", "work of separation": "an error in a change of 1.04 J/m², against a bar of 0.45 and 0.54 for predicting no change"}}, "known_limit": "Against measurements of liquid metals on crystals with a gap, this method's works of separation did worse than predicting no change. They are those of ideal, clean faces, and can be many times the measured ones, above all on diamond, SiC and nitrides.", "warnings": ["Nothing tests how far the two crystals would react in time, or whether this interface could be grown. Other faces, endings or oxygen contents can give very different values."], "caution": "Some of these results are doubtful; see the notes after them.", "substrate": {"formula": "ZnAs", "space_group": "Pbca", "lattice_lengths_A": [5.661, 7.215, 7.531], "face": "(100)", "cells_in_the_ending": 1, "outer_planes_before_relaxing": "As₂, Zn₂ at 0.6 Å, Zn₂ at 1.0 Å, As₂ at 1.6 Å", "on_the_relaxed_bare_face": "each element's outermost atom lies at a depth of 0.0 Å for As and 1.1 Å for Zn", "hse06_gap_eV": 0.91, "r2scan_rvv10_gap_without_spin_orbit_coupling_eV": 0.78, "spin_orbit_coupling_included": true, "bare_ionisation_energy_eV": 5.19, "bare_electron_affinity_eV": 4.28}, "film": {"formula": "HfSiS", "space_group": "P4/nmm", "lattice_lengths_A": [3.515, 3.515, 7.999], "face": "(001)", "cells_in_the_ending": 1, "outer_planes_before_relaxing": "S, Hf at 0.9 Å", "on_the_relaxed_bare_face": "each element's outermost atom lies at a depth of 0.0 Å for S, 1.0 Å for Hf and 3.1 Å for Si", "note": "The lattice lengths are the unstrained crystal's, and the bare levels the strained film's.", "bare_work_function_eV": 4.71}, "fit": "9 cells of HfSiS(001) on 2 of ZnAs(100), with [010] along [011], in 108.7 Å² and 236 atoms; the film is strained by +1.0% and −3.2% in the plane and +1.3% along its normal", "values": {"electron_barrier_eV": 0.3, "hole_barrier_eV": 0.61, "work_of_separation_J_per_m2": 0.25, "shortest_distance_across_A": 2.86, "interface_dipole_eV": 0.12}, "standard_errors": {}, "definitions": {"electron_barrier_eV": "The substrate's conduction edge less the Fermi level.", "hole_barrier_eV": "The Fermi level less the substrate's valence edge.", "work_of_separation_J_per_m2": "The energy to part the interface into two relaxed slabs, with the film still strained.", "shortest_distance_across_A": "The shortest distance between an atom of the substrate and one of the film.", "interface_dipole_eV": "How far joining raises the film's levels against the substrate's, from where a common vacuum level puts them."}, "search": ["the learned potential PET-MAD, with D3's dispersion, relaxed 32 placings, and has a work of separation of 0.27 J/m² for this one", "ZnAs ends, before relaxing and in one cell of its face, in As₂, Zn₂ at 0.6 Å, Zn₂ at 1.0 Å, As₂ at 1.6 Å", "HfSiS ends, before relaxing and in one cell of its face, in S, Hf at 0.9 Å"], "other_endings": [], "bonding": "shortest distance across 2.86 Å (S–As, the film's atom first); contacts within 1.17 times their covalent radii and 0.7 Å of both atoms' shortest: Hf–As 0.9 per nm² at 3.41 Å", "structure": {"cell_A": [[7.215, 7.531, 0.0], [-7.215, 7.531, 0.0], [0.0, 0.0, 51.84]], "symbols": "As As Zn Zn Zn Zn As As As As Zn Zn Zn Zn As As As As Zn Zn Zn Zn As As As As Zn Zn Zn Zn As As As As Zn Zn Zn Zn As As As As Zn Zn Zn Zn As As As As Zn Zn Zn Zn As As As As Zn Zn Zn Zn As As As As Zn Zn Zn Zn As As As As Zn Zn Zn Zn As As As As Zn Zn Zn Zn As As As As Zn Zn Zn Zn As As As As Zn Zn Zn Zn As As As As Zn Zn Zn Zn As As As As Zn Zn Zn Zn As As As As Zn Zn Zn Zn As As S Hf Si Si Hf S S Hf Si Si Hf S S Hf Si Si Hf S S Hf Si Si Hf S S Hf Si Si Hf S S Hf Si Si Hf S S Hf Si Si Hf S S Hf Si Si Hf S S Hf Si Si Hf S S Hf Si Si Hf S S Hf Si Si Hf S S Hf Si Si Hf S S Hf Si Si Hf S S Hf Si Si Hf S S Hf Si Si Hf S S Hf Si Si Hf S S Hf Si Si Hf S S Hf Si Si Hf S", "substrate_atoms": 128, "positions_from_the_learned_potential_A": [[4.18, 4.56, 6.64], [-0.57, 8.33, 6.64], [0.92, 2.31, 7.74], [2.69, 6.08, 7.73], [-1.1, 12.46, 8.04], [-2.5, 8.69, 8.05], [-4.06, 10.62, 8.31], [0.46, 6.85, 8.31], [4.13, 6.82, 9.7], [-0.52, 10.59, 9.7], [0.83, 0.99, 10.32], [2.78, 4.75, 10.32], [-0.83, 14.05, 10.65], [-2.77, 10.29, 10.65], [-4.14, 8.31, 11.29], [0.54, 4.55, 11.29], [4.14, 4.53, 12.53], [-0.53, 8.3, 12.53], [0.84, 2.76, 13.08], [2.77, 6.53, 13.08], [-0.84, 12.3, 13.52], [-2.77, 8.54, 13.52], [-4.14, 10.53, 14.08], [0.53, 6.77, 14.08], [4.14, 6.77, 15.36], [-0.53, 10.53, 15.36], [0.84, 1.0, 15.91], [2.77, 4.77, 15.91], [-0.84, 14.06, 16.35], [-2.77, 10.29, 16.35], [-4.14, 8.3, 16.91], [0.53, 4.53, 16.91], [4.14, 4.53, 18.19], [-0.53, 8.3, 18.19], [0.84, 2.76, 18.74], [2.77, 6.53, 18.74], [-0.84, 12.3, 19.18], [-2.77, 8.54, 19.18], [-4.14, 10.53, 19.74], [0.53, 6.77, 19.74], [4.14, 6.77, 21.02], [-0.53, 10.53, 21.02], [0.84, 1.0, 21.57], [2.77, 4.77, 21.57], [-0.84, 14.06, 22.01], [-2.77, 10.29, 22.01], [-4.14, 8.3, 22.57], [0.53, 4.53, 22.57], [4.16, 4.53, 23.84], [-0.54, 8.3, 23.85], [0.87, 2.74, 24.37], [2.77, 6.51, 24.42], [-0.83, 12.29, 24.83], [-2.78, 8.5, 24.84], [-4.12, 10.56, 25.42], [0.52, 6.77, 25.41], [3.99, 6.84, 26.79], [-0.5, 10.76, 26.91], [-6.09, 8.58, 27.1], [2.49, 4.87, 27.09], [-0.95, 13.8, 27.36], [-2.69, 9.92, 27.46], [-4.11, 8.29, 28.49], [0.53, 4.34, 28.41], [-3.04, 4.56, 6.64], [-0.57, 0.8, 6.64], [0.92, 9.84, 7.74], [-4.52, 6.08, 7.73], [-1.1, 4.93, 8.04], [4.72, 8.69, 8.05], [3.15, 10.62, 8.31], [0.46, 14.38, 8.31], [-3.09, 6.82, 9.7], [-0.52, 3.06, 9.7], [0.83, 8.52, 10.32], [-4.43, 4.75, 10.32], [-0.83, 6.52, 10.65], [4.44, 10.29, 10.65], [3.08, 8.31, 11.29], [0.54, 12.08, 11.29], [-3.07, 4.53, 12.53], [-0.53, 0.76, 12.53], [0.84, 10.29, 13.08], [-4.44, 6.53, 13.08], [-0.84, 4.77, 13.52], [4.44, 8.54, 13.52], [3.07, 10.53, 14.08], [0.53, 14.3, 14.08], [-3.07, 6.77, 15.36], [-0.53, 3.0, 15.36], [0.84, 8.54, 15.91], [-4.44, 4.77, 15.91], [-0.84, 6.53, 16.35], [4.44, 10.29, 16.35], [3.07, 8.3, 16.91], [0.53, 12.06, 16.91], [-3.07, 4.53, 18.19], [-0.53, 0.76, 18.19], [0.84, 10.29, 18.74], [-4.44, 6.53, 18.74], [-0.84, 4.77, 19.18], [4.44, 8.54, 19.18], [3.07, 10.53, 19.74], [0.53, 14.3, 19.74], [-3.07, 6.77, 21.02], [-0.53, 3.0, 21.02], [0.84, 8.54, 21.57], [-4.44, 4.77, 21.57], [-0.84, 6.53, 22.01], [4.44, 10.29, 22.01], [3.07, 8.3, 22.57], [0.53, 12.06, 22.57], [-3.08, 4.55, 23.8], [-0.53, 0.78, 23.79], [0.82, 10.3, 24.4], [-4.43, 6.53, 24.41], [-0.84, 4.72, 24.76], [4.43, 8.52, 24.74], [3.06, 10.58, 25.39], [0.52, 14.35, 25.38], [-3.09, 6.8, 26.82], [-0.43, 2.95, 26.65], [0.93, 8.76, 26.89], [-4.65, 4.92, 27.01], [-0.89, 6.0, 27.43], [4.57, 9.88, 27.3], [2.9, 8.49, 28.23], [0.63, 12.38, 28.43], [3.18, 10.33, 45.2], [-4.04, 5.31, 44.2], [1.97, 11.58, 42.08], [-2.84, 4.05, 42.08], [3.18, 10.33, 39.95], [-4.04, 5.31, 39.03], [3.18, 10.33, 37.07], [-4.04, 5.31, 36.15], [1.97, 11.59, 34.01], [-2.84, 4.06, 34.02], [3.18, 10.33, 31.91], [-4.02, 5.28, 30.86], [-1.63, 5.31, 45.2], [-1.63, 7.82, 44.2], [-2.84, 6.56, 42.08], [-0.43, 6.56, 42.08], [-1.63, 5.31, 39.95], [-1.63, 7.82, 39.03], [-1.63, 5.31, 37.07], [-1.63, 7.82, 36.15], [-2.84, 6.57, 34.0], [-0.44, 6.57, 34.03], [-1.64, 5.31, 31.9], [-1.59, 7.81, 30.87], [0.77, 7.82, 45.2], [0.77, 10.33, 44.2], [-0.43, 9.07, 42.08], [1.97, 9.07, 42.08], [0.77, 7.82, 39.95], [0.77, 10.33, 39.03], [0.77, 7.82, 37.07], [0.77, 10.33, 36.15], [-0.44, 9.08, 34.03], [1.97, 9.08, 34.04], [0.77, 7.83, 31.94], [0.78, 10.26, 30.91], [5.58, 7.82, 45.2], [-1.63, 2.8, 44.2], [4.38, 9.07, 42.08], [-0.43, 1.54, 42.08], [5.58, 7.82, 39.95], [-1.63, 2.8, 39.03], [5.58, 7.82, 37.07], [-1.63, 2.8, 36.15], [4.38, 9.08, 34.03], [-0.43, 1.55, 34.02], [5.58, 7.82, 31.92], [-1.65, 2.8, 30.88], [0.77, 2.8, 45.2], [0.77, 5.31, 44.2], [-0.43, 4.05, 42.08], [1.97, 4.05, 42.08], [0.77, 2.8, 39.95], [0.77, 5.31, 39.03], [0.77, 2.8, 37.07], [0.77, 5.31, 36.15], [-0.43, 4.05, 34.02], [1.97, 4.05, 34.03], [0.76, 2.81, 31.88], [0.79, 5.39, 31.02], [3.18, 5.31, 45.2], [3.18, 7.82, 44.2], [1.97, 6.56, 42.08], [4.38, 6.56, 42.08], [3.18, 5.31, 39.95], [3.18, 7.82, 39.03], [3.18, 5.31, 37.07], [3.18, 7.82, 36.15], [1.97, 6.57, 34.05], [4.38, 6.56, 34.04], [3.18, 5.32, 31.95], [3.19, 7.79, 31.04], [0.77, 12.84, 45.2], [-6.44, 7.82, 44.2], [-0.43, 14.09, 42.08], [-5.24, 6.56, 42.08], [0.77, 12.84, 39.95], [-6.44, 7.82, 39.03], [0.77, 12.84, 37.07], [-6.44, 7.82, 36.15], [-0.43, 14.09, 34.01], [-5.24, 6.56, 33.98], [0.76, 12.82, 31.82], [-6.5, 7.82, 30.87], [-4.04, 7.82, 45.2], [-4.04, 10.33, 44.2], [-5.24, 9.07, 42.08], [-2.84, 9.07, 42.08], [-4.04, 7.82, 39.95], [-4.04, 10.33, 39.03], [-4.04, 7.82, 37.07], [-4.04, 10.33, 36.15], [-5.24, 9.07, 33.99], [-2.84, 9.07, 34.0], [-4.04, 7.82, 31.79], [-4.05, 10.39, 30.9], [-1.63, 10.33, 45.2], [-1.63, 12.84, 44.2], [-2.84, 11.58, 42.08], [-0.43, 11.59, 42.08], [-1.63, 10.33, 39.95], [-1.63, 12.84, 39.03], [-1.63, 10.33, 37.07], [-1.63, 12.84, 36.15], [-2.83, 11.58, 34.03], [-0.43, 11.59, 34.01], [-1.63, 10.32, 31.9], [-1.68, 12.84, 30.9]], "relaxed_positions_A": [[4.18, 4.56, 6.64], [-0.57, 8.33, 6.64], [0.92, 2.31, 7.74], [2.69, 6.08, 7.73], [-1.1, 12.46, 8.04], [-2.5, 8.69, 8.05], [-4.06, 10.62, 8.31], [0.46, 6.85, 8.31], [4.13, 6.82, 9.7], [-0.52, 10.59, 9.7], [0.83, 0.99, 10.32], [2.78, 4.75, 10.32], [-0.83, 14.05, 10.65], [-2.77, 10.29, 10.65], [-4.14, 8.31, 11.29], [0.54, 4.55, 11.29], [4.14, 4.53, 12.53], [-0.53, 8.3, 12.53], [0.84, 2.76, 13.08], [2.77, 6.53, 13.08], [-0.84, 12.3, 13.52], [-2.77, 8.54, 13.52], [-4.14, 10.53, 14.08], [0.53, 6.77, 14.08], [4.14, 6.77, 15.36], [-0.53, 10.53, 15.36], [0.84, 1.0, 15.91], [2.77, 4.77, 15.91], [-0.84, 14.06, 16.35], [-2.77, 10.29, 16.35], [-4.14, 8.3, 16.91], [0.53, 4.53, 16.91], [4.14, 4.53, 18.19], [-0.53, 8.3, 18.19], [0.84, 2.76, 18.74], [2.77, 6.53, 18.74], [-0.84, 12.3, 19.18], [-2.77, 8.54, 19.18], [-4.14, 10.53, 19.74], [0.53, 6.77, 19.74], [4.14, 6.77, 21.02], [-0.53, 10.53, 21.02], [0.84, 1.0, 21.57], [2.77, 4.77, 21.57], [-0.84, 14.06, 22.01], [-2.77, 10.29, 22.01], [-4.14, 8.3, 22.57], [0.53, 4.53, 22.57], [4.16, 4.53, 23.83], [-0.56, 8.3, 23.84], [0.84, 2.73, 24.38], [2.77, 6.51, 24.41], [-0.83, 12.28, 24.88], [-2.78, 8.49, 24.88], [-4.13, 10.56, 25.39], [0.52, 6.78, 25.4], [4.01, 6.86, 26.76], [-0.52, 10.77, 26.93], [-6.11, 8.56, 27.1], [2.51, 4.87, 27.07], [-0.93, 13.84, 27.39], [-2.74, 9.98, 27.51], [-4.12, 8.29, 28.49], [0.55, 4.38, 28.41], [-3.04, 4.56, 6.64], [-0.57, 0.8, 6.64], [0.92, 9.84, 7.74], [-4.52, 6.08, 7.73], [-1.1, 4.93, 8.04], [4.72, 8.69, 8.05], [3.15, 10.62, 8.31], [0.46, 14.38, 8.31], [-3.09, 6.82, 9.7], [-0.52, 3.06, 9.7], [0.83, 8.52, 10.32], [-4.43, 4.75, 10.32], [-0.83, 6.52, 10.65], [4.44, 10.29, 10.65], [3.08, 8.31, 11.29], [0.54, 12.08, 11.29], [-3.07, 4.53, 12.53], [-0.53, 0.76, 12.53], [0.84, 10.29, 13.08], [-4.44, 6.53, 13.08], [-0.84, 4.77, 13.52], [4.44, 8.54, 13.52], [3.07, 10.53, 14.08], [0.53, 14.3, 14.08], [-3.07, 6.77, 15.36], [-0.53, 3.0, 15.36], [0.84, 8.54, 15.91], [-4.44, 4.77, 15.91], [-0.84, 6.53, 16.35], [4.44, 10.29, 16.35], [3.07, 8.3, 16.91], [0.53, 12.06, 16.91], [-3.07, 4.53, 18.19], [-0.53, 0.76, 18.19], [0.84, 10.29, 18.74], [-4.44, 6.53, 18.74], [-0.84, 4.77, 19.18], [4.44, 8.54, 19.18], [3.07, 10.53, 19.74], [0.53, 14.3, 19.74], [-3.07, 6.77, 21.02], [-0.53, 3.0, 21.02], [0.84, 8.54, 21.57], [-4.44, 4.77, 21.57], [-0.84, 6.53, 22.01], [4.44, 10.29, 22.01], [3.07, 8.3, 22.57], [0.53, 12.06, 22.57], [-3.06, 4.55, 23.79], [-0.54, 0.77, 23.78], [0.81, 10.29, 24.39], [-4.42, 6.51, 24.41], [-0.84, 4.72, 24.8], [4.43, 8.51, 24.79], [3.06, 10.58, 25.38], [0.54, 14.34, 25.35], [-3.08, 6.81, 26.82], [-0.44, 2.96, 26.67], [0.99, 8.81, 26.86], [-4.65, 4.91, 27.01], [-0.86, 6.08, 27.46], [4.55, 9.94, 27.36], [2.91, 8.46, 28.24], [0.63, 12.38, 28.44], [3.18, 10.32, 45.3], [-4.04, 5.3, 44.3], [1.98, 11.58, 42.17], [-2.83, 4.05, 42.17], [3.18, 10.32, 40.04], [-4.04, 5.3, 39.12], [3.18, 10.32, 37.16], [-4.04, 5.3, 36.25], [1.97, 11.59, 34.08], [-2.84, 4.05, 34.09], [3.18, 10.32, 31.97], [-4.02, 5.28, 30.91], [-1.63, 5.3, 45.3], [-1.63, 7.81, 44.3], [-2.83, 6.56, 42.17], [-0.43, 6.56, 42.17], [-1.63, 5.3, 40.04], [-1.63, 7.81, 39.12], [-1.63, 5.3, 37.16], [-1.63, 7.81, 36.25], [-2.84, 6.56, 34.08], [-0.44, 6.56, 34.11], [-1.64, 5.31, 31.96], [-1.6, 7.81, 30.92], [0.77, 7.81, 45.3], [0.77, 10.32, 44.3], [-0.43, 9.07, 42.17], [1.98, 9.07, 42.17], [0.77, 7.81, 40.04], [0.77, 10.32, 39.12], [0.77, 7.81, 37.16], [0.77, 10.32, 36.25], [-0.43, 9.07, 34.1], [1.98, 9.07, 34.12], [0.77, 7.82, 32.01], [0.78, 10.25, 30.97], [5.58, 7.81, 45.3], [-1.63, 2.79, 44.3], [4.38, 9.07, 42.17], [-0.43, 1.54, 42.17], [5.58, 7.81, 40.04], [-1.63, 2.79, 39.12], [5.58, 7.81, 37.16], [-1.63, 2.79, 36.25], [4.38, 9.07, 34.11], [-0.42, 1.54, 34.09], [5.59, 7.81, 31.98], [-1.64, 2.8, 30.93], [0.77, 2.79, 45.3], [0.77, 5.3, 44.3], [-0.43, 4.05, 42.17], [1.98, 4.05, 42.17], [0.77, 2.79, 40.04], [0.77, 5.3, 39.12], [0.77, 2.79, 37.16], [0.77, 5.3, 36.25], [-0.43, 4.05, 34.09], [1.97, 4.04, 34.11], [0.76, 2.8, 31.95], [0.8, 5.37, 31.08], [3.18, 5.3, 45.3], [3.18, 7.81, 44.3], [1.98, 6.56, 42.17], [4.38, 6.56, 42.17], [3.18, 5.3, 40.04], [3.18, 7.81, 39.12], [3.18, 5.3, 37.16], [3.18, 7.81, 36.25], [1.98, 6.56, 34.13], [4.39, 6.56, 34.12], [3.18, 5.31, 32.01], [3.2, 7.78, 31.12], [0.77, 12.83, 45.3], [-6.44, 7.81, 44.3], [-0.43, 14.09, 42.17], [-5.24, 6.56, 42.17], [0.77, 12.83, 40.04], [-6.44, 7.81, 39.12], [0.77, 12.83, 37.16], [-6.44, 7.81, 36.25], [-0.42, 14.08, 34.08], [-5.24, 6.56, 34.06], [0.77, 12.82, 31.89], [-6.49, 7.82, 30.92], [-4.04, 7.81, 45.3], [-4.04, 10.32, 44.3], [-5.24, 9.07, 42.17], [-2.83, 9.07, 42.17], [-4.04, 7.81, 40.04], [-4.04, 10.32, 39.12], [-4.04, 7.81, 37.16], [-4.04, 10.32, 36.25], [-5.24, 9.06, 34.07], [-2.84, 9.06, 34.07], [-4.04, 7.81, 31.87], [-4.05, 10.37, 30.96], [-1.63, 10.32, 45.3], [-1.63, 12.83, 44.3], [-2.83, 11.58, 42.17], [-0.43, 11.58, 42.17], [-1.63, 10.32, 40.04], [-1.63, 12.83, 39.12], [-1.63, 10.32, 37.16], [-1.63, 12.83, 36.25], [-2.83, 11.57, 34.1], [-0.43, 11.58, 34.08], [-1.63, 10.32, 31.95], [-1.67, 12.82, 30.95]], "largest_force_eV_per_A": 0.014}, "notes_on_the_results": {"warnings": ["HfSiS has few states at its Fermi level, which its faces, strain or doping can therefore move, and it's calculated without spin–orbit coupling.", "The comparison with measurements had no search of the whole zone, and took every spin–orbit shift from r²SCAN, so it doesn't test how the edges of ZnAs are found here."]}, "run_times": ["structure search with the learned potential PET-MAD and D3 (236 atoms): 416 s on 16 vCPUs (AMD EPYC).", "r²SCAN+rVV10 potentials and edges of a bulk crystal in our DFT code (16 atoms): 7 s on 16 vCPUs (AMD EPYC).", "HSE06 band edges of a bulk crystal in our DFT code (16 atoms): 13 s on 16 vCPUs (AMD EPYC).", "r²SCAN+rVV10 relaxation of a slab in our DFT code, 3 runs (108 to 236 atoms): 129 to 1,625 s each on 16 vCPUs (AMD EPYC).", "r²SCAN+rVV10 single point of a slab in our DFT code (236 atoms): 731 s on 60 vCPUs (AMD EPYC).", "r²SCAN+rVV10 single point of a slab in our DFT code, 2 runs (108 to 128 atoms): 211 to 323 s each on 16 vCPUs (AMD EPYC).", "HSE06 band edges of ZnAs, at listed points and over the zone, in our DFT code (16 atoms): 15 s on 16 vCPUs (AMD EPYC)."]}